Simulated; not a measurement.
{"formula": "Ti4Mn3Al", "space_group": "P4/mmm", "property": "Bader charges", "method": {"name": "r²SCAN, with Bader's analysis of the density", "program": "our DFT code", "known_error": "In our tests on over 100 crystals, our DFT code's and VASP's mean charges of an element differed by 0.01 e in the median, and by about 0.3 e at most, in perchlorates, where our DFT code's match a calculation with all the electrons."}, "notes": ["Sites are numbered by element in the order of the structure's list, and are given only where an element's atoms differ by 0.05 e or more.", "A Bader charge is not an oxidation state: in a salt it's usually smaller, and in an alloy it also counts how the atoms share the space.", "Our own script averages the atoms' charges, and gives any maximum of the density on a bond between two like atoms of a non-metal or metalloid to those atoms.", "Electrons between the atoms, as in an electride, count as an atom's unless the density has a maximum there.", "The remaining notes are on the crystal's structure and ground state.", "r²SCAN can give a metal moments that are too large, or that the real one lacks, and can choose the wrong order."], "caution": "The crystal's structure or ground state is in some doubt; see the notes after the results.", "values": {"mean_charges_e": {"Ti": 1.09, "Mn": -1.19, "Al": -0.78}, "charges_of_unlike_sites_e": {"Ti1": 1.12, "Ti2": 1.05, "Mn1": -0.98, "Mn2": -1.29}, "mean_basin_volumes_Å3": {"Ti": 10.8, "Mn": 17.4, "Al": 18.7}}, "structure": {"cell": {"a": 3.043, "c": 12.296}, "sites": [["Ti", "2g", 0, 0, 0.1308], ["Ti", "2g", 0, 0, 0.359], ["Mn", "1c", 0.5, 0.5, 0], ["Mn", "2h", 0.5, 0.5, 0.25], ["Al", "1d", 0.5, 0.5, 0.5]], "relaxed_in": "r²SCAN", "starting_structure": "a guess, made by putting other elements into another crystal's structure, and relaxing or resizing it with learned potentials"}, "ground_state": {"method": "r²SCAN", "program": "our DFT code", "energy_above_hull_meV_per_atom": 24, "magnetic_order": "ferrimagnetic", "kind_of_order_is_decided_in_this_method": false}, "notes_on_the_results": {"notes": ["The remaining notes are on the crystal's structure and ground state.", "The magnetic order is undecided, since the lowest states are too close to rank with confidence."]}, "run_times": {"this_property": ["Our DFT code, r²SCAN single point with Bader charges (8 atoms, 768 k-points, spin-polarised): 86 s on 4 vCPUs (AMD EPYC)."]}}